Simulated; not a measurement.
{"material": "C2/c Y₂SiO₅(11-1) on Pnma BaCu₂S₂(001)", "family": "junctions of semiconductors and insulators", "design": {"substrate": "BaCu2S2", "film": "Y2SiO5", "fit": 1}, "method": "One abrupt interface between two stoichiometric slabs in vacuum, at 0 K, with the film strained to the substrate. Indices are on the axes of each space group's standard setting. Each crystal was relaxed beforehand in r²SCAN+rVV10 in VASP. The learned potential PET-MAD ranked its faces and endings, and with D3 chose the arrangement, and but for magnetic metals and some other magnets set the film's thinning and inner displacements and each slab's far face, which DFT holds as they are. r²SCAN+rVV10 in our DFT code (PAW, 480 eV, dipole correction) relaxed up to 6 Å on each side of the interface, and the same atoms of each slab alone, for up to three pairs of endings. The values are those of the pair with the highest work of separation less the cost of its two cuts, which is the potential's less what the bare slabs gain in DFT. Band edges are those of the unstrained bulk crystals in HSE06, plus any spin–orbit shift from r²SCAN in VASP, lined up by the atoms' potentials in each slab's middle, and followed to the interface along any field there.", "check_against_measurements": {"summary": "The valence offsets were compared with published measurements on 103 pairs, whatever face was measured, and the conduction offsets on 40, many of them derived from measured gaps. They were 0.91 and 0.93 eV off (root mean square). Half of the valence offsets were within 0.38 eV, but 19 missed by over 1 eV, and the worst by 3.9 eV. Sorted afterwards, those with a face that is said to be made neutral by a partly filled plane, or with a warning of a field, did no better than predicting no change, and those with a gap of over 6 eV were about 1.2 eV off. The work and the dipole are unchecked. About a fifth of the library was added after this comparison: most of its magnets, ordered alloys and semimetals, every crystal of over 24 atoms, and those with Pr, Nd or a noble gas.", "properties": {"valence offset": {"bar": "missed, with a mean error in a change of 0.92 eV, against a bar of 0.35 and 1.76 for predicting no change", "least_change_taken_as_resolved": "0.95 eV"}, "conduction offset": {"bar": "missed, with a mean error in a change of 0.70 eV, against a bar of 0.35 and 1.42 for predicting no change", "least_change_taken_as_resolved": "0.95 eV"}}}, "known_limit": "Our DFT code often warns that a k-mesh, which is shifted off Γ, lacks the crystal's symmetry. For 107 bulk crystals with that warning, the HSE06 gaps were within 0.1 eV of VASP's. Its effect on the slabs is untested.", "warnings": ["Only those faces of Y₂SiO₅ that have small cells were tried, so it may have one of lower energy.", "Nothing tests how far the two crystals would react in time, or whether this interface could be grown. Other faces, endings or oxygen contents can give very different values."], "caution": "Some of these results are doubtful; see the notes after them.", "substrate": {"formula": "BaCu2S2", "space_group": "Pnma", "lattice_lengths_A": [9.189, 4.003, 10.32], "face": "(001)", "cells_in_the_ending": 1, "outer_planes_before_relaxing": "BaS, Cu at 0.7 Å, CuS at 1.4 Å, CuS at 2.3 Å", "on_the_relaxed_bare_face": "each element's outermost atom lies at a depth of 0.0 Å for S, 0.0 Å for Ba and 0.3 Å for Cu", "hse06_gap_eV": 2.03, "r2scan_rvv10_gap_without_spin_orbit_coupling_eV": 1.29, "spin_orbit_coupling_included": true, "bare_ionisation_energy_eV": 3.44, "bare_electron_affinity_eV": 1.4}, "film": {"formula": "Y2SiO5", "space_group": "C2/c", "lattice_lengths_A": [14.412, 6.704, 10.377], "face": "(11-1)", "cells_in_the_ending": 1, "outer_planes_before_relaxing": "YO₂, YSiO₃ at 0.9 Å, Y₂O at 1.6 Å, O₂ at 2.1 Å (the cut goes through a plane of YO₃, and leaves it partly filled, with YO₂)", "on_the_relaxed_bare_face": "each element's outermost atom lies at a depth of 0.0 Å for O, 0.3 Å for Y and 1.1 Å for Si", "note": "The lattice lengths are the unstrained crystal's, and the bare levels the strained film's.", "hse06_gap_eV": 6.56, "r2scan_rvv10_gap_without_spin_orbit_coupling_eV": 5.42, "spin_orbit_coupling_included": true, "bare_ionisation_energy_eV": 6.92, "bare_electron_affinity_eV": 0.36}, "fit": "1 cell of Y₂SiO₅(11-1) on 2 of BaCu₂S₂(001), with [1-10] along [010], in 73.6 Å² and 228 atoms; the film is strained by +0.8% and −3.8% in the plane and +0.7% along its normal", "values": {"valence_offset_eV": -3.7, "conduction_offset_eV": 0.83, "work_of_separation_J_per_m2": 1.32, "shortest_distance_across_A": 2.1, "interface_dipole_eV": -0.21, "alignment": "straddling (type I), with the lower conduction edge in BaCu₂S₂ and the higher valence edge in BaCu₂S₂"}, "standard_errors": {}, "definitions": {"valence_offset_eV": "The film's valence edge less the substrate's.", "conduction_offset_eV": "The film's conduction edge less the substrate's.", "work_of_separation_J_per_m2": "The energy to part the interface into two relaxed slabs, with the film still strained.", "shortest_distance_across_A": "The shortest distance between an atom of the substrate and one of the film.", "interface_dipole_eV": "How far joining raises the film's levels against the substrate's, from where a common vacuum level puts them."}, "search": ["the learned potential PET-MAD, with D3's dispersion, relaxed 48 placings of 3 pairs of endings, and has a work of separation of 1.41 J/m² for this one", "BaCu₂S₂ ends, before relaxing and in one cell of its face, in BaS, Cu at 0.7 Å, CuS at 1.4 Å, CuS at 2.3 Å", "Y₂SiO₅ ends, before relaxing and in one cell of its face, in YO₂, YSiO₃ at 0.9 Å, Y₂O at 1.6 Å, O₂ at 2.1 Å (the cut goes through a plane of YO₃, and leaves it partly filled, with YO₂)"], "other_endings": ["in the same DFT with BaCu₂S₂ ending in Cu, CuS at 0.7 Å, CuS at 1.6 Å, Cu at 2.3 Å, which ranks 0.14 J/m² behind: valence offset −3.22 eV, conduction offset +1.31 eV, dipole −2.19 eV and work of separation 1.21 J/m², with a bare ionisation energy of 5.89 eV for BaCu₂S₂ and O–Cu nearest across (its joined cell's furthest atom, of Cu, moved 2.03 Å; less sure, for a rearranged joined cell and a rearranged bare slab)", "in the same DFT with BaCu₂S₂ ending in BaS, BaS at 1.7 Å, Cu at 2.3 Å, CuS at 3.0 Å, which ranks 0.16 J/m² behind: valence offset −4.01 eV, conduction offset +0.52 eV, dipole −0.22 eV and work of separation 1.19 J/m², with a bare ionisation energy of 3.13 eV for BaCu₂S₂ and Y–S nearest across (its joined cell's furthest atom, of S, moved 0.44 Å)"], "bonding": "shortest distance across 2.10 Å (O–Cu, the film's atom first); contacts within 1.17 times their covalent radii and 0.7 Å of both atoms' shortest: O–Cu 1.4 per nm² at 2.10 Å, O–Ba 4.1 per nm² at 2.64–2.65 Å, Y–S 4.1 per nm² at 2.70–2.87 Å, Y–Cu 1.4 per nm² at 3.18 Å", "structure": {"cell_A": [[8.006, 0.0, 0.0], [0.0, 9.189, 0.0], [0.0, 0.0, 61.44]], "symbols": "Ba S Cu Cu S S Cu Cu S Ba Ba S Cu Cu S S Cu Cu S Ba Ba S Cu Cu S S Cu Cu S Ba Ba S Cu Cu S S Cu Cu S Ba Ba S Cu Cu S S Cu Cu S Ba Ba S Cu Cu S S Cu Cu S Ba Ba S Cu Cu S S Cu Cu S Ba Ba S Cu Cu S S Cu Cu S Ba Ba S Cu Cu S S Cu Cu S Ba Ba S Cu Cu S S Cu Cu S Ba O O Y O O Y O Si O Y Y O O O Si O O Si O O O Y Y O Si O Y O O Y O O O O Y O O Y O Si O Y Y O O O Si O O Si O O O Y Y O Si O Y O O Y O O O O Y O O Y O Si O Y Y O O O Si O O Si O O O Y Y O Si O Y O O Y O O O O Y O O Y O Si O Y Y O O O Si O O Si O O O Y Y O Si O Y O O Y O O", "substrate_atoms": 100, "positions_from_the_learned_potential_A": [[3.0, 7.01, 6.85], [1.0, 0.09, 6.85], [1.01, 4.19, 7.71], [3.0, 1.1, 7.19], [3.01, 3.26, 7.74], [1.0, 6.11, 8.96], [1.0, 8.55, 9.04], [3.0, 5.13, 9.7], [3.0, 9.03, 10.26], [1.0, 2.31, 10.26], [1.0, 6.98, 11.82], [3.0, 4.42, 11.91], [3.0, 0.51, 12.48], [1.0, 3.84, 13.19], [1.0, 1.44, 13.23], [3.0, 7.74, 14.06], [3.0, 5.35, 14.1], [1.0, 8.68, 14.81], [1.0, 4.77, 15.37], [3.0, 2.21, 15.47], [3.0, 6.8, 16.98], [1.0, 0.18, 17.07], [1.0, 4.08, 17.64], [3.0, 0.75, 18.35], [3.0, 3.15, 18.39], [1.0, 6.04, 19.22], [1.0, 8.44, 19.26], [3.0, 5.11, 19.97], [3.0, 9.01, 20.53], [1.0, 2.39, 20.63], [1.0, 6.98, 22.14], [3.0, 4.42, 22.24], [3.0, 0.51, 22.8], [1.0, 3.84, 23.51], [1.0, 1.44, 23.55], [3.0, 7.74, 24.38], [3.0, 5.35, 24.42], [1.0, 8.68, 25.13], [1.0, 4.77, 25.69], [3.0, 2.21, 25.79], [3.01, 6.81, 27.52], [1.0, 0.14, 27.39], [1.0, 3.91, 27.84], [3.13, 0.88, 28.51], [2.99, 3.22, 28.68], [1.08, 6.21, 30.18], [0.91, 8.45, 29.7], [3.11, 5.59, 30.81], [3.07, 9.14, 30.56], [1.02, 2.3, 30.88], [7.0, 7.01, 6.85], [5.0, 0.09, 6.85], [5.01, 4.19, 7.71], [7.0, 1.1, 7.19], [7.01, 3.26, 7.74], [5.0, 6.11, 8.96], [5.0, 8.55, 9.04], [7.0, 5.13, 9.7], [7.0, 9.03, 10.26], [5.0, 2.31, 10.26], [5.0, 6.98, 11.82], [7.01, 4.42, 11.91], [7.01, 0.51, 12.48], [5.0, 3.84, 13.19], [5.0, 1.44, 13.23], [7.01, 7.74, 14.06], [7.01, 5.35, 14.1], [5.0, 8.68, 14.81], [5.0, 4.77, 15.37], [7.01, 2.21, 15.47], [7.01, 6.8, 16.98], [5.0, 0.18, 17.07], [5.0, 4.08, 17.64], [7.01, 0.75, 18.35], [7.01, 3.15, 18.39], [5.0, 6.04, 19.22], [5.0, 8.44, 19.26], [7.01, 5.11, 19.97], [7.01, 9.01, 20.53], [5.0, 2.39, 20.63], [5.0, 6.98, 22.14], [7.01, 4.42, 22.24], [7.01, 0.51, 22.8], [5.0, 3.84, 23.51], [5.0, 1.44, 23.55], [7.01, 7.74, 24.38], [7.01, 5.35, 24.42], [5.0, 8.68, 25.13], [5.0, 4.77, 25.69], [7.01, 2.21, 25.79], [6.98, 6.86, 27.32], [5.02, 0.17, 27.31], [4.99, 4.06, 27.9], [6.95, 0.7, 28.56], [7.02, 3.16, 28.66], [5.09, 5.87, 29.73], [4.99, 8.01, 30.31], [7.23, 5.1, 29.92], [6.84, 0.0, 30.73], [5.02, 2.69, 31.01], [3.66, 1.88, 54.59], [0.96, 6.64, 54.38], [4.16, 3.9, 54.24], [0.19, 9.14, 53.37], [2.66, 8.74, 53.77], [1.54, 1.72, 53.69], [5.67, 5.44, 53.73], [1.29, 7.93, 53.49], [2.28, 3.91, 53.32], [4.44, 0.52, 52.96], [0.51, 5.15, 52.86], [7.67, 2.97, 52.87], [4.99, 2.98, 52.44], [5.44, 7.83, 52.44], [5.43, 6.22, 52.34], [1.26, 7.29, 51.95], [2.65, 1.57, 51.83], [6.47, 2.58, 51.84], [6.24, 1.01, 51.57], [6.81, 5.96, 51.43], [4.1, 5.71, 51.54], [3.3, 3.68, 50.97], [7.33, 8.3, 51.07], [1.43, 4.77, 50.77], [2.32, 0.93, 50.34], [6.6, 3.24, 50.36], [2.46, 6.71, 50.16], [0.75, 0.74, 50.14], [3.24, 8.8, 50.23], [7.61, 5.03, 49.51], [3.04, 2.03, 49.39], [0.48, 7.05, 49.26], [6.32, 8.78, 49.05], [3.76, 4.58, 48.89], [7.15, 1.65, 48.81], [3.55, 7.01, 48.13], [6.02, 5.9, 48.18], [4.31, 9.09, 48.21], [0.31, 3.41, 48.07], [4.45, 5.68, 47.92], [5.33, 1.81, 47.58], [7.42, 7.54, 47.36], [3.45, 2.94, 47.3], [2.62, 0.85, 47.0], [7.92, 0.72, 46.86], [0.39, 5.61, 46.69], [0.29, 4.0, 46.56], [4.15, 5.11, 46.41], [5.49, 8.45, 46.3], [1.35, 0.36, 46.15], [1.25, 7.95, 46.01], [1.73, 3.65, 45.84], [7.03, 3.52, 45.7], [6.2, 1.43, 45.4], [2.23, 6.01, 45.34], [4.32, 2.56, 45.13], [5.19, 7.87, 44.79], [1.33, 0.96, 44.63], [5.33, 4.47, 44.5], [3.62, 7.65, 44.52], [6.1, 6.54, 44.59], [2.5, 2.71, 43.89], [5.89, 8.97, 43.81], [3.32, 4.78, 43.65], [1.19, 6.48, 43.42], [6.63, 2.29, 43.26], [2.02, 8.54, 43.18], [6.42, 4.72, 42.5], [0.89, 3.61, 42.55], [7.19, 6.8, 42.58], [3.18, 1.11, 42.44], [7.33, 3.39, 42.29], [0.2, 8.7, 41.94], [2.29, 5.25, 41.73], [6.32, 0.64, 41.67], [5.49, 7.74, 41.37], [2.79, 7.61, 41.23], [3.27, 3.31, 41.06], [3.17, 1.71, 40.93], [7.03, 2.82, 40.78], [0.36, 6.15, 40.67], [4.22, 7.25, 40.51], [4.12, 5.65, 40.38], [4.6, 1.35, 40.21], [1.9, 1.22, 40.07], [1.06, 8.32, 39.77], [5.1, 3.72, 39.71], [7.19, 0.26, 39.5], [0.06, 5.58, 39.15], [4.21, 7.85, 39.0], [0.2, 2.17, 38.87], [6.5, 5.35, 38.89], [0.97, 4.25, 38.95], [5.37, 0.42, 38.26], [0.76, 6.67, 38.18], [6.2, 2.48, 38.02], [4.03, 4.23, 37.79], [1.43, 0.04, 37.67], [4.9, 6.26, 37.57], [1.21, 2.42, 36.71], [3.74, 1.43, 37.06], [2.02, 4.54, 36.92], [5.92, 8.05, 36.73], [2.21, 1.11, 36.74], [3.06, 6.46, 36.28], [5.16, 3.04, 36.12], [1.17, 7.54, 36.02], [0.36, 5.46, 35.62], [5.67, 5.37, 35.63], [6.07, 1.09, 35.42], [6.02, 8.68, 35.23], [2.03, 0.46, 35.26], [3.27, 3.95, 35.05], [7.05, 5.06, 34.73], [6.87, 3.45, 34.6], [7.51, 8.36, 34.66], [4.83, 8.18, 34.24], [3.95, 6.1, 34.22], [0.15, 1.62, 34.49], [2.08, 7.23, 33.71], [2.92, 3.41, 33.54], [6.89, 5.88, 33.35], [3.02, 0.04, 33.27], [1.36, 3.16, 33.35], [3.82, 2.09, 33.26], [0.16, 7.54, 32.58], [3.53, 4.58, 32.56], [0.92, 0.5, 32.79]], "relaxed_positions_A": [[3.0, 7.01, 6.85], [1.0, 0.09, 6.85], [1.01, 4.19, 7.71], [3.0, 1.1, 7.19], [3.01, 3.26, 7.74], [1.0, 6.11, 8.96], [1.0, 8.55, 9.04], [3.0, 5.13, 9.7], [3.0, 9.03, 10.26], [1.0, 2.31, 10.26], [1.0, 6.98, 11.82], [3.0, 4.42, 11.91], [3.0, 0.51, 12.48], [1.0, 3.84, 13.19], [1.0, 1.44, 13.23], [3.0, 7.74, 14.06], [3.0, 5.35, 14.1], [1.0, 8.68, 14.81], [1.0, 4.77, 15.37], [3.0, 2.21, 15.47], [3.0, 6.8, 16.98], [1.0, 0.18, 17.07], [1.0, 4.08, 17.64], [3.0, 0.75, 18.35], [3.0, 3.15, 18.39], [1.0, 6.04, 19.22], [1.0, 8.44, 19.26], [3.0, 5.11, 19.97], [3.0, 9.01, 20.53], [1.0, 2.39, 20.63], [1.0, 6.98, 22.14], [3.0, 4.42, 22.24], [3.0, 0.51, 22.8], [1.0, 3.84, 23.51], [1.0, 1.44, 23.55], [3.0, 7.74, 24.38], [3.0, 5.35, 24.42], [1.0, 8.68, 25.13], [1.0, 4.77, 25.69], [3.0, 2.21, 25.79], [3.01, 6.78, 27.5], [1.0, 0.13, 27.4], [0.98, 3.91, 27.85], [3.1, 0.86, 28.53], [2.97, 3.22, 28.68], [1.1, 6.23, 30.22], [0.89, 8.47, 29.65], [3.15, 5.6, 30.79], [3.05, 9.14, 30.59], [1.01, 2.31, 30.93], [7.0, 7.01, 6.85], [5.0, 0.09, 6.85], [5.01, 4.19, 7.71], [7.0, 1.1, 7.19], [7.01, 3.26, 7.74], [5.0, 6.11, 8.96], [5.0, 8.55, 9.04], [7.0, 5.13, 9.7], [7.0, 9.03, 10.26], [5.0, 2.31, 10.26], [5.0, 6.98, 11.82], [7.01, 4.42, 11.91], [7.01, 0.51, 12.48], [5.0, 3.84, 13.19], [5.0, 1.44, 13.23], [7.01, 7.74, 14.06], [7.01, 5.35, 14.1], [5.0, 8.68, 14.81], [5.0, 4.77, 15.37], [7.01, 2.21, 15.47], [7.01, 6.8, 16.98], [5.0, 0.18, 17.07], [5.0, 4.08, 17.64], [7.01, 0.75, 18.35], [7.01, 3.15, 18.39], [5.0, 6.04, 19.22], [5.0, 8.44, 19.26], [7.01, 5.11, 19.97], [7.01, 9.01, 20.53], [5.0, 2.39, 20.63], [5.0, 6.98, 22.14], [7.01, 4.42, 22.24], [7.01, 0.51, 22.8], [5.0, 3.84, 23.51], [5.0, 1.44, 23.55], [7.01, 7.74, 24.38], [7.01, 5.35, 24.42], [5.0, 8.68, 25.13], [5.0, 4.77, 25.69], [7.01, 2.21, 25.79], [6.98, 6.86, 27.3], [5.0, 0.17, 27.33], [4.99, 4.08, 27.91], [6.92, 0.68, 28.6], [7.01, 3.14, 28.68], [5.13, 5.87, 29.75], [4.98, 8.03, 30.33], [7.28, 5.08, 29.88], [6.84, -0.0, 30.78], [4.98, 2.67, 30.97], [3.69, 1.89, 54.62], [0.99, 6.65, 54.41], [4.19, 3.91, 54.27], [0.21, 9.15, 53.4], [2.68, 8.75, 53.8], [1.56, 1.73, 53.72], [5.69, 5.45, 53.76], [1.31, 7.94, 53.52], [2.31, 3.92, 53.35], [4.46, 0.53, 52.99], [0.54, 5.16, 52.89], [7.7, 2.98, 52.9], [5.02, 2.99, 52.47], [5.47, 7.84, 52.47], [5.46, 6.23, 52.36], [1.29, 7.3, 51.98], [2.68, 1.58, 51.86], [6.5, 2.59, 51.87], [6.27, 1.02, 51.6], [6.84, 5.97, 51.46], [4.13, 5.72, 51.57], [3.33, 3.69, 51.0], [7.36, 8.31, 51.1], [1.45, 4.78, 50.8], [2.35, 0.94, 50.37], [6.62, 3.25, 50.39], [2.49, 6.72, 50.19], [0.78, 0.75, 50.17], [3.26, 8.81, 50.25], [7.64, 5.04, 49.54], [3.07, 2.04, 49.42], [0.5, 7.06, 49.29], [6.35, 8.79, 49.08], [3.78, 4.59, 48.92], [7.18, 1.66, 48.84], [3.57, 7.02, 48.16], [6.05, 5.92, 48.21], [4.34, 9.1, 48.24], [0.34, 3.42, 48.1], [4.48, 5.69, 47.95], [5.36, 1.82, 47.6], [7.44, 7.55, 47.39], [3.48, 2.95, 47.33], [2.64, 0.86, 47.03], [7.94, 0.73, 46.89], [0.42, 5.62, 46.72], [0.32, 4.01, 46.59], [4.18, 5.12, 46.44], [5.51, 8.46, 46.33], [1.38, 0.37, 46.18], [1.27, 7.96, 46.04], [1.76, 3.66, 45.87], [7.06, 3.53, 45.73], [6.22, 1.44, 45.43], [2.25, 6.02, 45.37], [4.34, 2.57, 45.16], [5.22, 7.88, 44.82], [1.36, 0.97, 44.66], [5.36, 4.48, 44.53], [3.65, 7.66, 44.55], [6.13, 6.55, 44.61], [2.53, 2.72, 43.92], [5.92, 8.98, 43.84], [3.35, 4.79, 43.68], [1.22, 6.49, 43.45], [6.66, 2.3, 43.29], [2.04, 8.55, 43.21], [6.45, 4.73, 42.53], [0.92, 3.62, 42.58], [7.21, 6.81, 42.61], [3.21, 1.12, 42.47], [7.35, 3.4, 42.32], [0.22, 8.71, 41.97], [2.31, 5.26, 41.76], [6.35, 0.65, 41.7], [5.52, 7.75, 41.4], [2.81, 7.62, 41.26], [3.29, 3.32, 41.09], [3.19, 1.72, 40.96], [7.06, 2.83, 40.81], [0.38, 6.16, 40.7], [4.25, 7.26, 40.54], [4.15, 5.66, 40.41], [4.63, 1.36, 40.24], [1.93, 1.23, 40.1], [1.09, 8.33, 39.8], [5.13, 3.73, 39.74], [7.22, 0.27, 39.53], [0.09, 5.59, 39.18], [4.24, 7.86, 39.03], [0.23, 2.18, 38.9], [6.53, 5.36, 38.92], [1.0, 4.26, 38.98], [5.4, 0.43, 38.29], [0.79, 6.68, 38.21], [6.22, 2.49, 38.05], [4.06, 4.23, 37.84], [1.46, 0.04, 37.71], [4.92, 6.26, 37.59], [1.24, 2.42, 36.76], [3.76, 1.45, 37.12], [2.05, 4.54, 36.94], [5.94, 8.05, 36.77], [2.24, 1.11, 36.78], [3.09, 6.45, 36.31], [5.19, 3.04, 36.13], [1.2, 7.55, 36.04], [0.39, 5.45, 35.66], [5.7, 5.36, 35.67], [6.1, 1.09, 35.47], [6.04, 8.68, 35.27], [2.08, 0.46, 35.3], [3.31, 3.95, 35.09], [7.08, 5.06, 34.76], [6.9, 3.45, 34.63], [7.54, 8.36, 34.71], [4.86, 8.18, 34.28], [3.98, 6.1, 34.23], [0.18, 1.62, 34.53], [2.11, 7.23, 33.77], [2.96, 3.41, 33.57], [6.91, 5.89, 33.4], [3.04, 0.04, 33.29], [1.39, 3.15, 33.42], [3.86, 2.09, 33.3], [0.19, 7.54, 32.61], [3.54, 4.59, 32.59], [0.95, 0.5, 32.85]], "largest_force_eV_per_A": 0.061}, "notes_on_the_results": {"warnings": ["Y₂SiO₅'s bare levels, and so the dipole, are those of its partly filled plane, and may be far from a real surface's. So may the line-up, where the crystals hardly bond."]}, "run_times": ["structure search with the learned potential PET-MAD and D3 (228 atoms): 862 s on 16 vCPUs (AMD EPYC).", "r²SCAN+rVV10 potentials and edges of a bulk crystal in our DFT code, 2 runs (20 to 32 atoms): 8 to 22 s each on 16 vCPUs (AMD EPYC, Intel Xeon).", "HSE06 band edges of a bulk crystal in our DFT code, 2 runs (20 to 32 atoms): 7 to 9 s each on 60 vCPUs (AMD EPYC).", "r²SCAN+rVV10 relaxation of a slab in our DFT code, 7 runs (100 to 228 atoms): 68 to 1,476 s each on 16 vCPUs (AMD EPYC, Intel Xeon).", "r²SCAN+rVV10 single point of a slab in our DFT code, 7 runs (100 to 228 atoms): 91 to 1,171 s each on 16 vCPUs (AMD EPYC, Intel Xeon)."]}